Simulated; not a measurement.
{"series": "Ordered monolayers: R = 1H,1H,2H,2H-perfluorodecyl; bare RuAl(110); 2.66 molecules per nm²", "what_changes": "the head", "about": "These values are gathered from the members' own records, and the series may have further members that aren't given here. A pair of members is compared in the methods that have both. The methods disagree on it if two put it in opposite orders, each by more than any stated margin, and it's otherwise too close to tell if one is within that margin. Signs are counted likewise. A percentage is null where the mean size is within the margin. Agreement between methods doesn't show that they're right.", "quantities": [{"quantity": "the energy of the equation, per molecule, in eV", "methods_and_checks": ["Plane-wave PAW DFT in VASP 6.6.1, at 0 K with no vibrations. rev-vdW-DF2 relaxed the structures, and r²SCAN+rVV10, optB88-vdW and BEEF-vdW are single points on those. These calculations missed our marks against measured monolayers, as their changes of work function are off by 69 to 87%, mostly too negative, and their energies are unchecked. A second, harder search of 55 random layers found a packing over 0.1 eV lower for 3 of them, by up to 0.3 eV (16%). It moved their changes of work function, which depend strongly on the packing, by about 0.14 eV (12%) on average, and by up to 1.6 eV."], "members": [{"member": "R–COOH → RCOO* + ½ H₂", "rev-vdW-DF2": -2.02, "r²SCAN+rVV10": -2.22, "optB88-vdW": -2.54, "BEEF-vdW": -1.91}, {"member": "R–C≡CH → RCC* + ½ H₂", "rev-vdW-DF2": -2.98, "r²SCAN+rVV10": -3.36, "optB88-vdW": -3.3, "BEEF-vdW": -2.64}, {"member": "R–NH₂ → RNH₂*", "rev-vdW-DF2": -1.77, "r²SCAN+rVV10": -2.01, "optB88-vdW": -2.21, "BEEF-vdW": -1.59}, {"member": "R–OH → RO* + ½ H₂", "rev-vdW-DF2": -1.67, "r²SCAN+rVV10": -1.84, "optB88-vdW": -2.18, "BEEF-vdW": -1.57}, {"member": "R–PO(OH)₂ → RPO₃* + H₂", "rev-vdW-DF2": -2.59, "r²SCAN+rVV10": -2.88, "optB88-vdW": -3.19, "BEEF-vdW": -2.45}, {"member": "R–PO(OH)₂ → RPO₃H* + ½ H₂", "rev-vdW-DF2": -2.38, "r²SCAN+rVV10": -2.55, "optB88-vdW": -3.02, "BEEF-vdW": -2.26}, {"member": "R–SO₃H → RSO₃* + ½ H₂", "rev-vdW-DF2": -2.31, "r²SCAN+rVV10": -2.61, "optB88-vdW": -2.86, "BEEF-vdW": -2.19}], "agreement": {"margin": 0.1, "all methods": {"on_each_member's_sign": {"agree": 7, "disagree": 0}, "on_each_pair's_order": {"agree": 19, "disagree": 0, "too_close_to_tell": 2}}, "r²SCAN+rVV10 against rev-vdW-DF2": {"on_each_member's_sign": {"agree": 7, "disagree": 0}, "on_each_pair's_order": {"agree": 19, "disagree": 0, "too_close_to_tell": 2}, "mean_difference": -0.25, "mean_absolute_difference_as_percent_of_the_mean_size": 11.1, "mean_absolute_difference_in_changes_between_members_as_percent_of_their_mean_size": 16.5}, "optB88-vdW against rev-vdW-DF2": {"on_each_member's_sign": {"agree": 7, "disagree": 0}, "on_each_pair's_order": {"agree": 19, "disagree": 0, "too_close_to_tell": 2}, "mean_difference": -0.511, "mean_absolute_difference_as_percent_of_the_mean_size": 22.8, "mean_absolute_difference_in_changes_between_members_as_percent_of_their_mean_size": 22.3}, "BEEF-vdW against rev-vdW-DF2": {"on_each_member's_sign": {"agree": 7, "disagree": 0}, "on_each_pair's_order": {"agree": 19, "disagree": 0, "too_close_to_tell": 2}, "mean_difference": 0.159, "mean_absolute_difference_as_percent_of_the_mean_size": 7.1, "mean_absolute_difference_in_changes_between_members_as_percent_of_their_mean_size": 14.8}}}, {"quantity": "the change of work function, in eV", "methods_and_checks": ["Plane-wave PAW DFT in VASP 6.6.1, at 0 K with no vibrations. rev-vdW-DF2 relaxed the structures, and r²SCAN+rVV10, optB88-vdW and BEEF-vdW are single points on those. These calculations missed our marks against measured monolayers, as their changes of work function are off by 69 to 87%, mostly too negative, and their energies are unchecked. A second, harder search of 55 random layers found a packing over 0.1 eV lower for 3 of them, by up to 0.3 eV (16%). It moved their changes of work function, which depend strongly on the packing, by about 0.14 eV (12%) on average, and by up to 1.6 eV."], "members": [{"member": "R–COOH → RCOO* + ½ H₂", "rev-vdW-DF2": -0.51, "r²SCAN+rVV10": -0.51, "optB88-vdW": -0.47, "BEEF-vdW": -0.38}, {"member": "R–C≡CH → RCC* + ½ H₂", "rev-vdW-DF2": 0.63, "r²SCAN+rVV10": 0.6, "optB88-vdW": 0.66, "BEEF-vdW": 0.72}, {"member": "R–NH₂ → RNH₂*", "rev-vdW-DF2": -1.06, "r²SCAN+rVV10": -1.1, "optB88-vdW": -1.05, "BEEF-vdW": -0.99}, {"member": "R–OH → RO* + ½ H₂", "rev-vdW-DF2": 0.26, "r²SCAN+rVV10": 0.23, "optB88-vdW": 0.27, "BEEF-vdW": 0.34}, {"member": "R–PO(OH)₂ → RPO₃* + H₂", "rev-vdW-DF2": 0.4, "r²SCAN+rVV10": 0.4, "optB88-vdW": 0.44, "BEEF-vdW": 0.53}, {"member": "R–PO(OH)₂ → RPO₃H* + ½ H₂", "rev-vdW-DF2": -0.71, "r²SCAN+rVV10": -0.8, "optB88-vdW": -0.7, "BEEF-vdW": -0.64}, {"member": "R–SO₃H → RSO₃* + ½ H₂", "rev-vdW-DF2": -0.39, "r²SCAN+rVV10": -0.41, "optB88-vdW": -0.36, "BEEF-vdW": -0.25}], "agreement": {"margin": 0.3, "all methods": {"on_each_member's_sign": {"agree": 5, "disagree": 0, "too_close_to_tell": 2}, "on_each_pair's_order": {"agree": 16, "disagree": 0, "too_close_to_tell": 5}}, "r²SCAN+rVV10 against rev-vdW-DF2": {"on_each_member's_sign": {"agree": 6, "disagree": 0, "too_close_to_tell": 1}, "on_each_pair's_order": {"agree": 16, "disagree": 0, "too_close_to_tell": 5}, "mean_difference": -0.03, "mean_absolute_difference_as_percent_of_the_mean_size": 5.3, "mean_absolute_difference_in_changes_between_members_as_percent_of_their_mean_size": 4.5}, "optB88-vdW against rev-vdW-DF2": {"on_each_member's_sign": {"agree": 6, "disagree": 0, "too_close_to_tell": 1}, "on_each_pair's_order": {"agree": 17, "disagree": 0, "too_close_to_tell": 4}, "mean_difference": 0.0243, "mean_absolute_difference_as_percent_of_the_mean_size": 4.3, "mean_absolute_difference_in_changes_between_members_as_percent_of_their_mean_size": 2.1}, "BEEF-vdW against rev-vdW-DF2": {"on_each_member's_sign": {"agree": 5, "disagree": 0, "too_close_to_tell": 2}, "on_each_pair's_order": {"agree": 17, "disagree": 0, "too_close_to_tell": 4}, "mean_difference": 0.101, "mean_absolute_difference_as_percent_of_the_mean_size": 17.9, "mean_absolute_difference_in_changes_between_members_as_percent_of_their_mean_size": 4.7}}}]}